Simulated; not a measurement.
{"formula": "Ba2Cu3AlGe4", "space_group": "P-4m2", "property": "plasma frequency and Fermi velocity", "method": {"name": "r²SCAN", "program": "The DFT code and BoltzTraP2 26.3.1", "known_error": "In our tests on 28 metals, its plasma frequencies missed the measured ones by 13% in the median and were mostly too high, most of all in the magnets Fe and FeSn, at 1.7 and 2.6 times the measured."}, "notes": ["BoltzTraP2 interpolated the bands from 654 irreducible k-points. The sums over the Fermi surface are at 300 K, without spin–orbit coupling. The plasma frequency is Drude's, unscreened. All electrons are taken to have one mean free path λ, which isn't calculated. Correlations that make electrons heavier are left out."], "structure": {"cell": {"a": 4.346, "c": 10.815}, "sites": [["Ba", "2g", 0, 0.5, 0.2551], ["Cu", "1a", 0, 0, 0], ["Cu", "2g", 0, 0.5, 0.6201], ["Al", "1b", 0.5, 0.5, 0], ["Ge", "1c", 0.5, 0.5, 0.5], ["Ge", "1d", 0, 0, 0.5], ["Ge", "2g", 0, 0.5, 0.8665]], "relaxed_in": "r²SCAN", "starting_structure": "a guess, made by putting other elements into a known structure and scaling its cell"}, "values": {"plasma_frequency_eV": 4.15, "rms_fermi_velocity_1e5_m_per_s": 5.91, "resistivity_times_mean_free_path_1e-16_ohm_m2": 18.5, "lowest_plasma_frequency_eV": 2.25, "highest_plasma_frequency_eV": 4.83, "resistivity_times_mean_free_path_along_best_axis_1e-16_ohm_m2": 14.1, "resistivity_times_mean_free_path_along_worst_axis_1e-16_ohm_m2": 48.4}, "ground_state": {"method": "r²SCAN", "program": "dft", "energy_above_hull_meV_per_atom": 93, "magnetic_order": "none"}, "notes_on_the_results": {"notes": ["The plasma frequency is 4.83 eV in the ab plane and 2.25 along c, with a root mean square of 4.15. On their own k-mesh, these sums have 0.39 states per eV and atom at the Fermi level.", "The resistivity times λ is 14.1 × 10⁻¹⁶ Ω m² in the ab plane and 48.4 along c, with a harmonic mean of 18.5."]}, "run_times": {"this_property": ["r²SCAN single point with band energies (10 atoms, 256 k-points, bands at 50 k-points): 24 s on 4 vCPUs (AMD EPYC).", "r²SCAN single point with band energies, 6 runs (10 atoms, 256 k-points): from 14 s (bands at 105 k-points) to 35 s (bands at 320 k-points) on 16 vCPUs (AMD EPYC), summing to 2.6 min.", "BoltzTraP2, band interpolation and Boltzmann transport, 4 runs (10 atoms, 5 bands): from 4 s (50 irreducible k-points) to 7 s (654 irreducible k-points) on 4 vCPUs (Intel Xeon), summing to 20 s.", "Together these used 45 vCPU-minutes."]}}